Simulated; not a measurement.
{"formula": "TiAu4Al", "space_group": "Cmmm", "property": "orbital make-up of the electronic states", "method": {"name": "r²SCAN, with Löwdin's projections of the states", "program": "our DFT code", "known_error": "In our tests on 61 crystals, our DFT code and VASP agreed within 0.05 eV on a centre and 1 point on a share nine times in ten, but another choice of orbitals often changes a share by 10 to 60% of itself, and typically moves a centre by 0.1 eV, or by 0.3 for an early metal's d and 0.7 for a metal's p."}, "notes": ["Our DFT code projects the states on free atoms' orbitals, made orthogonal by Löwdin's method, and our own script averages over energy, so counts and shares are approximate.", "A shell's centre is the mean energy of the middle 80% of its filled states, over all its element's atoms, and its marks are the means around their 10% and 90% points. Its count includes its share of the bonds, so a formally empty shell has one too.", "Energies are from the Fermi level, and states are counted down to −12 eV, or −17 for Ti 3d and Al 3p. A shell may have gaps between its marks, so its centre is a mean and needn't be a level. Weight in a distant band can pull a mark far out, and the centre too.", "Densities of states are of both spins, and are converged to about 5%, except beside narrow peaks and in dips. Those at the Fermi level are averaged over about 0.1 eV, so beside a steep edge they take in its tail.", "The rest of the states lies in shells that aren't named, such as most elements' outer s, or in no orbital, as between the atoms. Most metals' empty p shells aren't projected on, so their neighbours' counts and shares take in part of that weight.", "These states are calculated without spin–orbit coupling, which would split Au 5d."], "caution": "The crystal's structure or ground state is in some doubt; see the notes after the results.", "values": {"filled_shells": {"Ti 3d": {"electrons_per_atom": 2.9, "centre_eV": -2.61, "lower_mark_eV": -6.8, "upper_mark_eV": -0.6}, "Au 5d": {"electrons_per_atom": 9.6, "centre_eV": -5.55, "lower_mark_eV": -7.3, "upper_mark_eV": -3.7}, "Al 3p": {"electrons_per_atom": 2.6, "centre_eV": -4.76, "lower_mark_eV": -8.2, "upper_mark_eV": -1.3}}, "states_at_the_fermi_level_per_eV_per_atom": 0.22, "mean_states_per_eV_per_atom_in_ranges_from_the_fermi_level": {"−1.5 to 0 eV": 0.3, "−0.3 to 0 eV": 0.16, "0 to 0.3 eV": 0.38, "0 to 1.5 eV": 0.89}, "shares_at_the_fermi_level_percent": {"Ti 3d": 59, "Au 5d": 13, "Al 3p": 8, "the rest": 21}, "states_at_the_fermi_level_per_eV_per_atom_of_its_element": {"Ti 3d": 0.78, "Au 5d": 0.042, "Al 3p": 0.1}}, "structure": {"cell": {"a": 4.81, "b": 8.581, "c": 4.811}, "sites": [["Ti", "2a", 0, 0, 0], ["Au", "4i", 0, 0.3375, 0], ["Au", "4j", 0, 0.1611, 0.5], ["Al", "2c", 0.5, 0, 0.5]], "relaxed_in": "r²SCAN", "starting_structure": "a guess, made by putting other elements into another crystal's structure, and relaxing or resizing it with learned potentials"}, "ground_state": {"method": "r²SCAN", "program": "our DFT code", "energy_above_hull_meV_per_atom": 0, "magnetic_order": "none"}, "notes_on_the_results": {"notes": ["Within 1.5 eV of the Fermi level the density of states, per eV and atom and averaged over about 0.1 eV, is highest (1.78) at +0.75 eV. It stays above half of that from +0.48 to +1.08 eV. Within 1.5 eV of the Fermi level it is lowest (0.14) at −0.30 eV.", "The remaining notes are on the crystal's structure and ground state.", "Learned potentials relaxed some other structures of this formula and put them higher, and DFT didn't calculate them, so one may still be lower."]}, "run_times": {"this_property": ["Our DFT code, r²SCAN single point with density of states (6 atoms, 648 k-points, 3,584-point k-mesh for the density of states): 18 s on 16 vCPUs (AMD EPYC)."]}}